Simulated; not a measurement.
{"material": "P6₃/mmc MoS₂(0001) on P4₁2₁2 SiO₂(101)", "family": "junctions of semiconductors and insulators", "design": {"substrate": "SiO2 P4_12_12", "film": "MoS2", "fit": 1}, "method": "One abrupt interface between two stoichiometric slabs in vacuum, at 0 K, with the film strained to the substrate. Indices are on the axes of each space group's standard setting. Each crystal was relaxed beforehand in r²SCAN+rVV10 in VASP. The learned potential PET-MAD ranked its faces and endings, and with D3 chose the arrangement, and but for magnetic metals and some other magnets set the film's thinning and inner displacements and each slab's far face, which DFT holds as they are. r²SCAN+rVV10 in our DFT code (PAW, 480 eV, dipole correction) relaxed up to 6 Å on each side of the interface, and the same atoms of each slab alone, for up to three pairs of endings. The values are those of the pair with the highest work of separation less the cost of its two cuts, which is the potential's less what the bare slabs gain in DFT. Band edges are those of the unstrained bulk crystals in HSE06, plus any spin–orbit shift from r²SCAN in VASP, lined up by the atoms' potentials in each slab's middle, and followed to the interface along any field there.", "check_against_measurements": {"summary": "The valence offsets were compared with published measurements on 103 pairs, whatever face was measured, and the conduction offsets on 40, many of them derived from measured gaps. They were 0.91 and 0.93 eV off (root mean square). Half of the valence offsets were within 0.38 eV, but 19 missed by over 1 eV, and the worst by 3.9 eV. Sorted afterwards, those with a face that is said to be made neutral by a partly filled plane, or with a warning of a field, did no better than predicting no change, and those with a gap of over 6 eV were about 1.2 eV off. The work and the dipole are unchecked. About a fifth of the library was added after this comparison: most of its magnets, ordered alloys and semimetals, every crystal of over 24 atoms, and those with Pr, Nd or a noble gas.", "properties": {"valence offset": {"bar": "missed, with a mean error in a change of 0.92 eV, against a bar of 0.35 and 1.76 for predicting no change", "least_change_taken_as_resolved": "0.95 eV"}, "conduction offset": {"bar": "missed, with a mean error in a change of 0.70 eV, against a bar of 0.35 and 1.42 for predicting no change", "least_change_taken_as_resolved": "0.95 eV"}}}, "warnings": ["Nothing tests how far the two crystals would react in time, or whether this interface could be grown. Other faces, endings or oxygen contents can give very different values."], "caution": "Some of these results are doubtful; see the notes after them.", "substrate": {"formula": "SiO2", "space_group": "P4_12_12", "lattice_lengths_A": [4.954, 4.954, 6.855], "face": "(101)", "cells_in_the_ending": 1, "outer_planes_before_relaxing": "O, SiO at 1.5 Å, SiO₂ at 2.0 Å, SiO₂ at 2.5 Å", "on_the_relaxed_bare_face": "each element's outermost atom lies at a depth of 0.0 Å for O and 1.1 Å for Si", "hse06_gap_eV": 7.56, "r2scan_rvv10_gap_without_spin_orbit_coupling_eV": 6.27, "spin_orbit_coupling_included": false, "bare_ionisation_energy_eV": 11.49, "bare_electron_affinity_eV": 3.93}, "film": {"formula": "MoS2", "space_group": "P6_3/mmc", "lattice_lengths_A": [3.175, 3.175, 12.402], "face": "(0001)", "cells_in_the_ending": 1, "outer_planes_before_relaxing": "S, Mo at 1.6 Å", "on_the_relaxed_bare_face": "each element's outermost atom lies at a depth of 0.0 Å for S and 1.5 Å for Mo", "note": "The lattice lengths are the unstrained crystal's, and the bare levels the strained film's.", "hse06_gap_eV": 1.45, "r2scan_rvv10_gap_without_spin_orbit_coupling_eV": 1.01, "spin_orbit_coupling_included": true, "bare_ionisation_energy_eV": 5.89, "bare_electron_affinity_eV": 4.44}, "fit": "9 cells of MoS₂(0001) on 2 of SiO₂(101), with [11-20] along [1-1-1], in 83.8 Å² and 228 atoms; the film is strained by +4.0% and +2.5% in the plane and −1.2% along its normal", "values": {"valence_offset_eV": 3.66, "conduction_offset_eV": -2.45, "work_of_separation_J_per_m2": 0.42, "shortest_distance_across_A": 1.61, "interface_dipole_eV": -1.94, "alignment": "straddling (type I), with the lower conduction edge in MoS₂ and the higher valence edge in MoS₂"}, "standard_errors": {"valence_offset_eV": 0.06, "conduction_offset_eV": 0.06, "interface_dipole_eV": 0.06}, "definitions": {"valence_offset_eV": "The film's valence edge less the substrate's.", "conduction_offset_eV": "The film's conduction edge less the substrate's.", "work_of_separation_J_per_m2": "The energy to part the interface into two relaxed slabs, with the film still strained.", "shortest_distance_across_A": "The shortest distance between an atom of the substrate and one of the film.", "interface_dipole_eV": "How far joining raises the film's levels against the substrate's, from where a common vacuum level puts them.", "standard_errors": "Rough allowances for tied endings, a field in a slab, charge in r²SCAN's bands or a semimetal's gap on the k-mesh. They aren't statistical, and leave out the method's own error."}, "search": ["the learned potential PET-MAD, with D3's dispersion, relaxed 32 placings, and has a work of separation of 0.58 J/m² for this one", "SiO₂ ends, before relaxing and in one cell of its face, in O, SiO at 1.5 Å, SiO₂ at 2.0 Å, SiO₂ at 2.5 Å", "MoS₂ ends, before relaxing and in one cell of its face, in S, Mo at 1.6 Å"], "other_endings": [], "bonding": "shortest distance across 1.61 Å (S–O, the film's atom first); contacts within 1.17 times their covalent radii and 0.7 Å of both atoms' shortest: S–O 1.2 per nm² at 1.61 Å, S–Si 2.4 per nm² at 2.33–2.34 Å", "structure": {"cell_A": [[4.954, 8.458, 0.0], [-4.954, 8.458, 0.0], [0.0, 0.0, 56.0]], "symbols": "O Si O O Si O O Si O O Si O O Si O O Si O O Si O O Si O O Si O O Si O O Si O O Si O O Si O O Si O O Si O O Si O O Si O O Si O O Si O O Si O O Si O O Si O O Si O O Si O O Si O O Si O O Si O O Si O O Si O O Si O O Si O O Si O O Si O O Si O O Si O O Si O O Si O O Si O O Si O O Si O S Mo S S Mo S S Mo S S Mo S S Mo S S Mo S S Mo S S Mo S S Mo S S Mo S S Mo S S Mo S S Mo S S Mo S S Mo S S Mo S S Mo S S Mo S S Mo S S Mo S S Mo S S Mo S S Mo S S Mo S S Mo S S Mo S S Mo S S Mo S S Mo S S Mo S S Mo S S Mo S S Mo S S Mo S S Mo S S Mo S", "substrate_atoms": 120, "positions_from_the_learned_potential_A": [[-1.05, 13.48, 6.73], [-0.75, 14.37, 7.95], [3.92, 7.58, 7.89], [0.82, 5.94, 8.49], [1.11, 2.04, 8.81], [-0.4, 10.09, 8.7], [-2.84, 9.31, 8.7], [-1.32, 8.71, 8.94], [-1.63, 13.92, 9.31], [1.57, 3.47, 9.15], [1.78, 5.12, 9.44], [3.79, 8.3, 10.48], [1.32, 5.32, 10.97], [-0.97, 8.78, 12.02], [-1.3, 10.36, 12.02], [-4.38, 8.53, 12.45], [0.96, 4.87, 12.46], [-0.57, 12.84, 12.55], [1.91, 3.65, 12.92], [-1.51, 11.62, 13.02], [3.05, 7.95, 13.03], [1.17, 6.13, 13.44], [1.51, 7.71, 13.46], [-1.17, 11.14, 14.52], [1.3, 8.24, 14.97], [-0.96, 11.68, 16.03], [-1.3, 13.25, 16.05], [0.57, 2.98, 16.46], [0.96, 7.77, 16.47], [-0.57, 15.74, 16.57], [1.91, 6.55, 16.94], [3.44, 6.06, 17.03], [-1.91, 10.85, 17.04], [-3.78, 9.03, 17.45], [-3.44, 10.61, 17.48], [-1.17, 14.05, 18.54], [1.3, 2.69, 18.98], [-0.96, 14.58, 20.04], [3.65, 7.7, 20.07], [0.57, 5.88, 20.48], [0.96, 2.21, 20.49], [-0.57, 10.18, 20.58], [-3.05, 9.45, 20.95], [-1.51, 8.96, 21.05], [3.05, 5.29, 21.06], [1.17, 3.46, 21.46], [1.51, 5.02, 21.5], [-1.05, 8.66, 22.55], [1.36, 5.3, 23.11], [-0.5, 8.89, 24.03], [-0.46, 10.44, 24.56], [-4.05, 8.55, 23.86], [1.37, 4.77, 24.64], [-0.11, 13.03, 25.09], [-2.47, 12.1, 25.03], [-0.95, 11.72, 25.39], [3.5, 7.75, 24.98], [1.56, 6.1, 25.53], [1.92, 7.63, 25.24], [-3.54, 9.22, 26.24], [-1.05, 5.02, 6.73], [-0.75, 5.91, 7.95], [-1.03, 7.58, 7.89], [0.82, 14.4, 8.49], [1.11, 10.5, 8.81], [-0.4, 1.63, 8.7], [2.12, 9.31, 8.7], [3.64, 8.71, 8.94], [-1.63, 5.47, 9.31], [1.57, 11.93, 9.15], [1.78, 13.58, 9.44], [-1.16, 8.3, 10.48], [1.32, 13.77, 10.97], [3.99, 8.78, 12.02], [3.65, 10.36, 12.02], [0.57, 8.53, 12.45], [0.96, 13.33, 12.46], [-0.57, 4.38, 12.55], [1.91, 12.1, 12.92], [-1.51, 3.16, 13.02], [-1.91, 7.95, 13.03], [1.17, 14.59, 13.44], [-3.44, 7.71, 13.46], [-1.17, 2.69, 14.52], [-3.65, 8.24, 14.97], [-0.96, 3.22, 16.03], [-1.3, 4.8, 16.05], [0.57, 11.44, 16.46], [-3.99, 7.77, 16.47], [-0.57, 7.28, 16.57], [-3.05, 6.55, 16.94], [-1.51, 6.06, 17.03], [3.05, 10.85, 17.04], [1.17, 9.03, 17.45], [1.51, 10.61, 17.48], [-1.17, 5.59, 18.54], [1.3, 11.14, 18.98], [-0.96, 6.12, 20.04], [-1.3, 7.7, 20.07], [0.57, 14.34, 20.48], [0.96, 10.67, 20.49], [-0.57, 1.73, 20.58], [1.91, 9.45, 20.95], [3.44, 8.96, 21.05], [-1.91, 5.29, 21.06], [1.17, 11.93, 21.48], [1.51, 13.5, 21.49], [3.68, 8.58, 22.58], [1.32, 13.95, 23.03], [4.29, 8.82, 24.03], [3.82, 10.27, 24.65], [1.02, 8.31, 24.09], [1.31, 13.65, 24.61], [-0.02, 4.11, 25.15], [2.37, 12.47, 25.01], [-1.29, 3.19, 25.43], [-1.51, 8.07, 24.94], [-3.44, 6.56, 25.4], [-3.13, 8.15, 25.18], [1.46, 8.55, 26.55], [3.1, 7.46, 49.27], [3.1, 5.58, 47.74], [3.1, 7.46, 46.21], [3.1, 5.58, 43.17], [3.1, 7.46, 41.64], [3.1, 5.58, 40.12], [3.1, 7.46, 37.05], [3.1, 5.58, 35.52], [3.1, 7.46, 33.99], [3.14, 5.56, 31.03], [3.17, 7.44, 29.52], [3.1, 5.6, 27.97], [-0.2, 13.1, 49.27], [-0.2, 11.21, 47.74], [-0.2, 13.1, 46.21], [-0.2, 11.21, 43.17], [-0.2, 13.1, 41.64], [-0.2, 11.21, 40.12], [-0.21, 13.1, 37.05], [-0.21, 11.22, 35.52], [-0.2, 13.1, 33.99], [-0.19, 11.21, 30.93], [-0.22, 13.08, 29.43], [-0.36, 11.28, 27.71], [1.45, 10.28, 49.27], [1.45, 8.39, 47.74], [1.45, 10.28, 46.21], [1.45, 8.4, 43.17], [1.45, 10.28, 41.64], [1.45, 8.4, 40.12], [1.44, 10.28, 37.05], [1.45, 8.4, 35.52], [1.45, 10.28, 33.99], [1.45, 8.51, 30.91], [1.44, 10.43, 29.36], [1.46, 8.41, 28.16], [-0.2, 1.82, 49.27], [4.76, 8.39, 47.74], [-0.2, 1.82, 46.21], [4.75, 8.4, 43.17], [-0.2, 1.82, 41.64], [4.75, 8.4, 40.12], [-0.21, 1.82, 37.05], [4.75, 8.4, 35.52], [-0.2, 1.82, 33.99], [4.77, 8.43, 31.03], [-0.19, 1.82, 29.43], [4.77, 8.36, 27.98], [-3.5, 7.46, 49.27], [1.45, 14.03, 47.74], [-3.5, 7.46, 46.21], [1.45, 14.03, 43.17], [-3.5, 7.46, 41.64], [1.45, 14.03, 40.12], [-3.51, 7.46, 37.05], [1.45, 14.04, 35.52], [-3.51, 7.46, 33.99], [1.45, 14.0, 30.99], [-3.51, 7.46, 29.51], [1.44, 14.04, 27.98], [-1.85, 4.64, 49.27], [3.1, 11.21, 47.74], [-1.85, 4.64, 46.21], [3.1, 11.21, 43.17], [-1.85, 4.64, 41.64], [3.1, 11.21, 40.12], [-1.86, 4.64, 37.05], [3.1, 11.22, 35.52], [-1.86, 4.64, 33.99], [3.08, 11.22, 30.92], [-1.84, 4.63, 29.43], [3.22, 11.27, 27.73], [1.45, 4.64, 49.27], [1.45, 2.76, 47.74], [1.45, 4.64, 46.21], [1.45, 2.76, 43.17], [1.45, 4.64, 41.64], [1.45, 2.76, 40.12], [1.44, 4.64, 37.05], [1.45, 2.76, 35.52], [1.45, 4.64, 33.99], [1.44, 2.75, 30.99], [1.44, 4.66, 29.5], [1.44, 2.8, 27.96], [-1.85, 10.28, 49.27], [-1.85, 8.39, 47.74], [-1.85, 10.28, 46.21], [-1.85, 8.4, 43.17], [-1.85, 10.28, 41.64], [-1.85, 8.4, 40.12], [-1.86, 10.28, 37.05], [-1.86, 8.4, 35.52], [-1.86, 10.28, 33.99], [-1.87, 8.43, 31.02], [-1.88, 10.29, 29.43], [-1.87, 8.37, 27.99], [-0.2, 7.46, 49.27], [-0.2, 5.58, 47.74], [-0.2, 7.46, 46.21], [-0.2, 5.58, 43.17], [-0.2, 7.46, 41.64], [-0.2, 5.58, 40.12], [-0.21, 7.46, 37.05], [-0.21, 5.58, 35.52], [-0.2, 7.46, 33.99], [-0.24, 5.57, 31.03], [-0.26, 7.44, 29.51], [-0.2, 5.61, 27.97]], "relaxed_positions_A": [[-1.05, 13.48, 6.73], [-0.75, 14.37, 7.95], [3.92, 7.58, 7.89], [0.82, 5.94, 8.49], [1.11, 2.04, 8.81], [-0.4, 10.09, 8.7], [-2.84, 9.31, 8.7], [-1.32, 8.71, 8.94], [-1.63, 13.92, 9.31], [1.57, 3.47, 9.15], [1.78, 5.12, 9.44], [3.79, 8.3, 10.48], [1.32, 5.32, 10.97], [-0.97, 8.78, 12.02], [-1.3, 10.36, 12.02], [-4.38, 8.53, 12.45], [0.96, 4.87, 12.46], [-0.57, 12.84, 12.55], [1.91, 3.65, 12.92], [-1.51, 11.62, 13.02], [3.05, 7.95, 13.03], [1.17, 6.13, 13.44], [1.51, 7.71, 13.46], [-1.17, 11.14, 14.52], [1.3, 8.24, 14.97], [-0.96, 11.68, 16.03], [-1.3, 13.25, 16.05], [0.57, 2.98, 16.46], [0.96, 7.77, 16.47], [-0.57, 15.74, 16.57], [1.91, 6.55, 16.94], [3.44, 6.06, 17.03], [-1.91, 10.85, 17.04], [-3.78, 9.03, 17.45], [-3.44, 10.61, 17.48], [-1.17, 14.05, 18.54], [1.3, 2.69, 18.98], [-0.96, 14.58, 20.04], [3.65, 7.7, 20.07], [0.57, 5.88, 20.48], [0.96, 2.21, 20.49], [-0.57, 10.18, 20.58], [-3.05, 9.45, 20.95], [-1.51, 8.96, 21.05], [3.05, 5.29, 21.06], [1.17, 3.47, 21.46], [1.51, 5.03, 21.51], [-1.04, 8.62, 22.53], [1.32, 5.37, 23.08], [-0.55, 8.88, 24.04], [-0.61, 10.43, 24.52], [-4.05, 8.52, 23.85], [1.31, 4.83, 24.62], [-0.2, 13.0, 25.04], [-2.57, 12.12, 24.94], [-1.08, 11.7, 25.4], [3.48, 7.82, 25.0], [1.55, 6.14, 25.51], [1.9, 7.68, 25.28], [-3.51, 9.19, 26.23], [-1.05, 5.02, 6.73], [-0.75, 5.91, 7.95], [-1.03, 7.58, 7.89], [0.82, 14.4, 8.49], [1.11, 10.5, 8.81], [-0.4, 1.63, 8.7], [2.12, 9.31, 8.7], [3.64, 8.71, 8.94], [-1.63, 5.47, 9.31], [1.57, 11.93, 9.15], [1.78, 13.58, 9.44], [-1.16, 8.3, 10.48], [1.32, 13.77, 10.97], [3.99, 8.78, 12.02], [3.65, 10.36, 12.02], [0.57, 8.53, 12.45], [0.96, 13.33, 12.46], [-0.57, 4.38, 12.55], [1.91, 12.1, 12.92], [-1.51, 3.16, 13.02], [-1.91, 7.95, 13.03], [1.17, 14.59, 13.44], [-3.44, 7.71, 13.46], [-1.17, 2.69, 14.52], [-3.65, 8.24, 14.97], [-0.96, 3.22, 16.03], [-1.3, 4.8, 16.05], [0.57, 11.44, 16.46], [-3.99, 7.77, 16.47], [-0.57, 7.28, 16.57], [-3.05, 6.55, 16.94], [-1.51, 6.06, 17.03], [3.05, 10.85, 17.04], [1.17, 9.03, 17.45], [1.51, 10.61, 17.48], [-1.17, 5.59, 18.54], [1.3, 11.14, 18.98], [-0.96, 6.12, 20.04], [-1.3, 7.7, 20.07], [0.57, 14.34, 20.48], [0.96, 10.67, 20.49], [-0.57, 1.73, 20.58], [1.91, 9.45, 20.95], [3.44, 8.96, 21.05], [-1.91, 5.29, 21.06], [1.17, 11.93, 21.46], [1.51, 13.5, 21.51], [3.68, 8.57, 22.57], [1.31, 13.94, 23.05], [4.29, 8.85, 24.03], [3.87, 10.33, 24.58], [0.99, 8.38, 24.15], [1.24, 13.61, 24.63], [-0.12, 4.24, 25.06], [2.29, 12.42, 25.03], [-1.3, 3.22, 25.41], [-1.54, 7.98, 24.91], [-3.52, 6.52, 25.41], [-3.15, 8.1, 25.18], [1.46, 8.55, 26.62], [3.13, 7.41, 49.33], [3.13, 5.53, 47.81], [3.13, 7.41, 46.28], [3.12, 5.53, 43.24], [3.12, 7.41, 41.71], [3.12, 5.53, 40.19], [3.12, 7.42, 37.12], [3.12, 5.53, 35.59], [3.12, 7.41, 34.06], [3.17, 5.46, 31.01], [3.2, 7.36, 29.52], [3.11, 5.52, 27.96], [-0.18, 13.05, 49.33], [-0.18, 11.17, 47.81], [-0.18, 13.05, 46.28], [-0.18, 11.17, 43.24], [-0.18, 13.05, 41.71], [-0.18, 11.17, 40.19], [-0.19, 13.05, 37.12], [-0.18, 11.17, 35.59], [-0.18, 13.05, 34.06], [-0.21, 11.11, 30.9], [-0.23, 12.95, 29.39], [-0.4, 11.2, 27.57], [1.47, 10.23, 49.33], [1.47, 8.35, 47.81], [1.47, 10.23, 46.28], [1.47, 8.35, 43.24], [1.47, 10.23, 41.71], [1.47, 8.35, 40.19], [1.47, 10.23, 37.12], [1.47, 8.35, 35.59], [1.47, 10.23, 34.06], [1.48, 8.45, 30.92], [1.52, 10.44, 29.44], [1.49, 8.39, 28.22], [-0.18, 1.77, 49.33], [4.78, 8.35, 47.81], [-0.18, 1.77, 46.28], [4.77, 8.35, 43.24], [-0.18, 1.77, 41.71], [4.77, 8.35, 40.19], [-0.19, 1.78, 37.12], [4.77, 8.35, 35.59], [-0.18, 1.78, 34.06], [4.82, 8.33, 31.0], [-0.15, 1.73, 29.39], [4.79, 8.24, 27.96], [-3.48, 7.41, 49.33], [1.47, 13.99, 47.81], [-3.48, 7.41, 46.28], [1.47, 13.99, 43.24], [-3.48, 7.41, 41.71], [1.47, 13.99, 40.19], [-3.49, 7.42, 37.12], [1.47, 13.99, 35.59], [-3.49, 7.41, 34.06], [1.47, 13.87, 30.94], [-3.48, 7.36, 29.47], [1.49, 13.9, 27.99], [-1.83, 4.59, 49.33], [3.13, 11.17, 47.81], [-1.83, 4.59, 46.28], [3.12, 11.17, 43.24], [-1.83, 4.59, 41.71], [3.12, 11.17, 40.19], [-1.84, 4.6, 37.12], [3.12, 11.17, 35.59], [-1.83, 4.6, 34.06], [3.19, 11.13, 30.93], [-1.75, 4.51, 29.42], [3.27, 11.2, 27.67], [1.47, 4.59, 49.33], [1.47, 2.71, 47.81], [1.47, 4.59, 46.28], [1.47, 2.71, 43.24], [1.47, 4.59, 41.71], [1.47, 2.71, 40.19], [1.47, 4.6, 37.12], [1.47, 2.71, 35.59], [1.47, 4.6, 34.06], [1.48, 2.65, 30.94], [1.48, 4.59, 29.5], [1.46, 2.74, 27.94], [-1.83, 10.23, 49.33], [-1.83, 8.35, 47.81], [-1.83, 10.23, 46.28], [-1.83, 8.35, 43.24], [-1.83, 10.23, 41.71], [-1.83, 8.35, 40.19], [-1.84, 10.23, 37.12], [-1.84, 8.35, 35.59], [-1.83, 10.23, 34.06], [-1.87, 8.34, 30.99], [-1.86, 10.19, 29.37], [-1.83, 8.24, 27.97], [-0.18, 7.41, 49.33], [-0.18, 5.53, 47.81], [-0.18, 7.41, 46.28], [-0.18, 5.53, 43.24], [-0.18, 7.41, 41.71], [-0.18, 5.53, 40.19], [-0.19, 7.42, 37.12], [-0.18, 5.53, 35.59], [-0.18, 7.41, 34.06], [-0.19, 5.48, 31.03], [-0.24, 7.36, 29.52], [-0.15, 5.54, 27.96]], "largest_force_eV_per_A": 0.064}, "notes_on_the_results": {"warnings": ["The slab of SiO₂ carries a field, by which its levels are put 0.40 eV higher at the interface than in its middle. The values are less sure for that.", "Alone, the slab of SiO₂ has states deep in its gap, as a face that isn't fully reconstructed does. Its bare levels, the dipole and the work may therefore be far from a real surface's, and so may the line-up where the crystals hardly bond."]}, "run_times": ["structure search with the learned potential PET-MAD and D3 (228 atoms): 743 s on 16 vCPUs (AMD EPYC).", "r²SCAN+rVV10 potentials and edges of a bulk crystal in our DFT code, 2 runs (6 to 12 atoms): 4 to 5 s each on 16 vCPUs (AMD EPYC, Intel Xeon).", "HSE06 band edges of a bulk crystal in our DFT code, 2 runs (6 to 12 atoms): 6 to 8 s each on 16 vCPUs (AMD EPYC).", "r²SCAN+rVV10 relaxation of a slab in our DFT code, 3 runs (108 to 228 atoms): 39 to 1,644 s each on 16 vCPUs (AMD EPYC, Intel Xeon).", "r²SCAN+rVV10 single point of a slab in our DFT code (228 atoms): 473 s on 60 vCPUs (AMD EPYC).", "r²SCAN+rVV10 single point of a slab in our DFT code, 2 runs (108 to 120 atoms): 100 to 191 s each on 16 vCPUs (AMD EPYC)."]}